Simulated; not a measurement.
{"formula": "La4Al", "space_group": "I4/m", "property": "Bader charges", "method": {"name": "r²SCAN, with Bader's analysis of the density", "program": "our DFT code", "known_error": "In our tests on over 100 crystals, our DFT code's and VASP's mean charges of an element differed by 0.01 e in the median, and by about 0.3 e at most, in perchlorates, where our DFT code's match a calculation with all the electrons."}, "notes": ["A Bader charge is not an oxidation state: in a salt it's usually smaller, and in an alloy it also counts how the atoms share the space.", "Our own script averages the atoms' charges, and gives any maximum of the density on a bond between two like atoms of a non-metal or metalloid to those atoms.", "Electrons between the atoms, as in an electride, count as an atom's unless the density has a maximum there."], "structure": {"cell": {"a": 8.034, "c": 4.925}, "sites": [["La", "8h", 0.2055, 0.3815, 0], ["Al", "2a", 0, 0, 0]], "relaxed_in": "r²SCAN", "starting_structure": "a guess, made by putting other elements into a known structure and scaling its cell"}, "values": {"mean_charges_e": {"La": 0.37, "Al": -1.47}, "mean_basin_volumes_Å3": {"La": 30.9, "Al": 35.2}}, "ground_state": {"method": "r²SCAN", "program": "our DFT code", "energy_above_hull_meV_per_atom": 51, "magnetic_order": "none"}, "run_times": {"this_property": ["Our DFT code, r²SCAN single point with Bader charges (5 atoms, 648 k-points): 26 s on 4 vCPUs (Intel Xeon)."]}}